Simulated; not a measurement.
{"formula": "Nb3PSe3", "space_group": "P6_3/m", "property": "orbital make-up of the electronic states", "method": {"name": "r²SCAN, with Löwdin's projections of the states", "program": "our DFT code", "known_error": "In our tests on 61 crystals, our DFT code and VASP agreed within 0.05 eV on a centre and 1 point on a share nine times in ten, but another choice of orbitals often changes a share by 10 to 60% of itself, and typically moves a centre by 0.1 eV, or by 0.3 for an early metal's d and 0.7 for a metal's p."}, "notes": ["Our DFT code projects the states on free atoms' orbitals, made orthogonal by Löwdin's method, and our own script averages over energy, so counts and shares are approximate.", "A shell's centre is the mean energy of the middle 80% of its filled states, over all its element's atoms, and its marks are the means around their 10% and 90% points. Its count includes its share of the bonds, so a formally empty shell has one too.", "Energies are from the Fermi level, and states are counted down to −17 eV. A shell may have gaps between its marks, so its centre is a mean and needn't be a level. Weight in a distant band can pull a mark far out, and the centre too.", "Densities of states are of both spins, and are converged to about 5%, except beside narrow peaks and in dips. Those at the Fermi level are averaged over about 0.1 eV, so beside a steep edge they take in its tail.", "The rest of the states lies in shells that aren't named, such as most elements' outer s, or in no orbital, as between the atoms. Most metals' empty p shells aren't projected on, so their neighbours' counts and shares take in part of that weight.", "These states are calculated without spin–orbit coupling, which would split Se 4p."], "structure": {"cell": {"a": 9.963, "c": 3.441}, "sites": [["Nb", "6h", 0.4996, 0.1278, 0.25], ["P", "2c", "1/3", "2/3", 0.25], ["Se", "6h", 0.3391, 0.2878, 0.25]], "relaxed_in": "r²SCAN", "starting_structure": "a guess, made by putting other elements into another crystal's structure, and relaxing or resizing it with learned potentials"}, "values": {"filled_shells": {"Nb 4d": {"electrons_per_atom": 4.3, "centre_eV": -3.02, "lower_mark_eV": null, "upper_mark_eV": -0.6}, "P 3p": {"electrons_per_atom": 3.6, "centre_eV": -4.13, "lower_mark_eV": -6.1, "upper_mark_eV": -2.0}, "Se 4p": {"electrons_per_atom": 4.3, "centre_eV": -3.92, "lower_mark_eV": -5.7, "upper_mark_eV": -2.0}}, "states_at_the_fermi_level_per_eV_per_atom": 0.43, "mean_states_per_eV_per_atom_in_ranges_from_the_fermi_level": {"−1.5 to 0 eV": 0.49, "−0.3 to 0 eV": 0.42, "0 to 0.3 eV": 0.41, "0 to 1.5 eV": 0.51}, "shares_at_the_fermi_level_percent": {"Nb 4d": 79, "Se 4p": 14, "P 3p": 3, "the rest": 3}, "states_at_the_fermi_level_per_eV_per_atom_of_its_element": {"Nb 4d": 0.79, "P 3p": 0.1, "Se 4p": 0.14}}, "ground_state": {"method": "r²SCAN", "program": "our DFT code", "energy_above_hull_meV_per_atom": 4, "magnetic_order": "none"}, "notes_on_the_results": {"notes": ["Part of Nb 4d lies far down, among the s bands, which pull its lower mark down to −7.9 eV, so that isn't given as a value.", "Within 1.5 eV of the Fermi level the density of states, per eV and atom and averaged over about 0.1 eV, is highest (1.05) at +1.05 eV. It stays above half of that from +0.83 to +1.33 eV. Within 1.5 eV of the Fermi level it is lowest (0.28) at +0.45 eV."]}, "run_times": {"this_property": ["Our DFT code, r²SCAN single point with density of states (14 atoms, 160 k-points, 1,216-point k-mesh for the density of states): 31 s on 16 vCPUs (AMD EPYC)."]}}